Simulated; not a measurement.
{"material": "Pm-3m TiRu(100) on P2₁/c La₂SiO₅(010)", "family": "metals on semiconductors and insulators", "design": {"substrate": "La2SiO5", "film": "TiRu", "fit": 1}, "method": "One abrupt interface between two stoichiometric slabs in vacuum, at 0 K, with the film strained to the substrate. Indices are on the axes of each space group's standard setting. Each crystal was relaxed beforehand in r²SCAN+rVV10 in VASP. The learned potential PET-MAD ranked its faces and endings, and with D3 chose the arrangement, and but for magnetic metals and some other magnets set the film's thinning and inner displacements and each slab's far face, which DFT holds as they are. r²SCAN+rVV10 in our DFT code (PAW, 480 eV, dipole correction) relaxed up to 6 Å on each side of the interface, and the same atoms of each slab alone, for up to three pairs of endings. The values are those of the pair with the highest work of separation less the cost of its two cuts, which is the potential's less what the bare slabs gain in DFT. Band edges are those of the unstrained bulk crystals in HSE06, plus any spin–orbit shift from r²SCAN in VASP, lined up by the atoms' potentials in each slab's middle, and followed to the interface along any field there.", "check_against_measurements": {"summary": "The barriers were compared with published measurements on 249 pairs, whatever face was measured and with a pair's two barriers related by its measured gap, and were 0.45 eV off for electrons and 0.53 for holes (root mean square), with the largest misses on wide gaps. Their differences between two substrates under one metal beat predicting none, though for electrons only narrowly without the gaps of over 5 eV, but those between two metals on one substrate didn't: they were 0.44 eV off against 0.38, though 70% of those measured at 0.2 eV or more had the right sign. The works were compared with those of 62 pairs, mostly from liquid drops on ceramics or glass and then raised by 28% (the median by which the solid metals' calculated surface energies exceed their liquids' measured surface tensions), and were 0.76 J/m² too high on average, most of all on nitrides, SiC and diamond, and their differences were worse than predicting none (1.04 against 0.54 J/m²). The dipole is unchecked. Where two metals' barriers were calculated to differ by 0.65 eV or more, the measured difference was typically a third of that, so a ranking of metals is the calculation's, and may not hold in real contacts. The 25 electron barriers that were calculated at 0.6 eV or less, with 1.5 eV or more for holes, were 0.5 eV too low on average. About a fifth of the library was added after this comparison: most of its magnets, ordered alloys and semimetals, every crystal of over 24 atoms, and those with Pr, Nd or a noble gas. Eleven electron barriers with those metals, seven of them Cr's, were then 0.77 eV off, or 0.43 without Cr on BN, which was 2.2 eV too low. Three more were stopped unfinished.", "properties": {"electron barrier": {"bar": "missed, with an error in a change of substrate of 0.63 eV, against a bar of 0.40 and 1.31 for predicting no change", "least_change_taken_as_resolved": "0.65 eV"}, "hole barrier": {"bar": "missed, with an error in a change of substrate of 0.80 eV, against a bar of 0.40 and 1.71 for predicting no change", "least_change_taken_as_resolved": "0.8 eV"}}, "failed": {"a barrier's change between two metals on one substrate": "an error of 0.44 eV, against a bar of 0.40 and 0.38 for predicting no change", "work of separation": "an error in a change of 1.04 J/m², against a bar of 0.45 and 0.54 for predicting no change"}}, "known_limit": "Against measurements of liquid metals on crystals with a gap, this method's works of separation did worse than predicting no change. They are those of ideal, clean faces, and can be many times the measured ones, above all on diamond, SiC and nitrides.", "warnings": ["Only those faces of La₂SiO₅ that have small cells were tried, so it may have one of lower energy.", "Nothing tests how far the two crystals would react in time, or whether this interface could be grown. Other faces, endings or oxygen contents can give very different values."], "substrate": {"formula": "La2SiO5", "space_group": "P2_1/c", "lattice_lengths_A": [9.279, 7.502, 7.012], "face": "(010)", "cells_in_the_ending": 1, "outer_planes_before_relaxing": "O, La₂O₂ at 0.8 Å, SiO at 1.3 Å, O at 1.6 Å", "on_the_relaxed_bare_face": "each element's outermost atom lies at a depth of 0.0 Å for O, 0.9 Å for La and 1.2 Å for Si", "hse06_gap_eV": 6.24, "r2scan_rvv10_gap_without_spin_orbit_coupling_eV": 5.07, "spin_orbit_coupling_included": true, "bare_ionisation_energy_eV": 6.88, "bare_electron_affinity_eV": 0.64}, "film": {"formula": "TiRu", "space_group": "Pm-3m", "lattice_lengths_A": [3.064, 3.064, 3.064], "face": "(100)", "cells_in_the_ending": 1, "outer_planes_before_relaxing": "Ti, Ru at 1.5 Å", "on_the_relaxed_bare_face": "each element's outermost atom lies at a depth of 0.0 Å for Ti and 1.4 Å for Ru", "note": "The lattice lengths are the unstrained crystal's, and the bare levels the strained film's.", "bare_work_function_eV": 4.05}, "fit": "13 cells of TiRu(100) on 2 of La₂SiO₅(010), with [021] along [001], in 123.3 Å² and 264 atoms; the film is strained by +2.6% and −1.5% in the plane and +0.1% along its normal", "values": {"electron_barrier_eV": 1.12, "hole_barrier_eV": 5.12, "work_of_separation_J_per_m2": 1.58, "shortest_distance_across_A": 1.92, "interface_dipole_eV": 2.29}, "standard_errors": {}, "definitions": {"electron_barrier_eV": "The substrate's conduction edge less the Fermi level.", "hole_barrier_eV": "The Fermi level less the substrate's valence edge.", "work_of_separation_J_per_m2": "The energy to part the interface into two relaxed slabs, with the film still strained.", "shortest_distance_across_A": "The shortest distance between an atom of the substrate and one of the film.", "interface_dipole_eV": "How far joining raises the film's levels against the substrate's, from where a common vacuum level puts them."}, "search": ["the learned potential PET-MAD, with D3's dispersion, relaxed 32 placings of 2 pairs of endings, and has a work of separation of 1.84 J/m² for this one", "La₂SiO₅ ends, before relaxing and in one cell of its face, in O, La₂O₂ at 0.8 Å, SiO at 1.3 Å, O at 1.6 Å", "TiRu ends, before relaxing and in one cell of its face, in Ti, Ru at 1.5 Å"], "other_endings": ["in the same DFT with TiRu ending in Ru, Ti at 1.5 Å, which ranks 0.11 J/m² behind: electron barrier 2.37 eV, hole barrier 3.88 eV, dipole +0.90 eV and work of separation 1.47 J/m², with a bare work function of 3.90 eV for TiRu and Ru–O nearest across (its joined cell's furthest atom, of O, moved 0.75 Å)"], "bonding": "shortest distance across 1.92 Å (Ti–O, the film's atom first); contacts within 1.17 times their covalent radii and 0.7 Å of both atoms' shortest: Ti–O 8.1 per nm² at 1.92–2.34 Å, Ti–La 2.4 per nm² at 2.72–3.42 Å, Ru–La 0.8 per nm² at 3.77 Å", "structure": {"cell_A": [[7.012, 0.0, 0.0], [1.088, 17.588, 0.0], [0.0, 0.0, 44.8]], "symbols": "O La O O La Si O O O O Si La O O La O O La O O La Si O O O O Si La O O La O O La O O La Si O O O O Si La O O La O O La O O La Si O O O O Si La O O La O O La O O La Si O O O O Si La O O La O O La O O La Si O O O O Si La O O La O O La O O La Si O O O O Si La O O La O O La O O La Si O O O O Si La O O La O O La O O La Si O O O O Si La O O La O O La O O La Si O O O O Si La O O La O Ru Ti Ru Ti Ru Ti Ru Ti Ru Ti Ru Ti Ru Ti Ru Ti Ru Ti Ru Ti Ru Ti Ru Ti Ru Ti Ru Ti Ru Ti Ru Ti Ru Ti Ru Ti Ru Ti Ru Ti Ru Ti Ru Ti Ru Ti Ru Ti Ru Ti Ru Ti Ru Ti Ru Ti Ru Ti Ru Ti Ru Ti Ru Ti Ru Ti Ru Ti Ru Ti Ru Ti Ru Ti Ru Ti Ru Ti Ru Ti Ru Ti Ru Ti Ru Ti Ru Ti Ru Ti Ru Ti Ru Ti Ru Ti Ru Ti Ru Ti Ru Ti Ru Ti", "substrate_atoms": 160, "positions_from_the_learned_potential_A": [[6.73, 3.74, 7.23], [0.92, 5.48, 8.28], [6.83, 1.08, 8.02], [1.03, 7.81, 8.03], [5.91, 8.63, 8.08], [6.63, 2.65, 8.39], [5.76, 6.3, 8.47], [3.27, 5.42, 8.82], [0.81, 3.13, 9.45], [5.29, 2.62, 9.39], [4.55, 6.11, 9.54], [5.16, 0.14, 9.71], [2.8, 0.94, 9.84], [4.35, 7.7, 9.95], [3.1, 3.39, 10.23], [4.91, 5.21, 10.84], [1.33, 5.25, 10.87], [6.54, 3.4, 11.59], [0.95, 7.77, 11.73], [6.35, 1.0, 11.76], [1.57, 0.08, 11.78], [1.12, 6.2, 12.15], [1.72, 2.57, 12.21], [4.19, 3.19, 12.47], [6.88, 5.59, 13.01], [2.35, 6.22, 13.26], [2.91, 2.63, 13.31], [2.44, 8.69, 13.66], [4.71, 7.8, 13.68], [3.11, 1.05, 13.72], [4.55, 5.37, 13.88], [2.68, 3.58, 14.59], [6.18, 3.58, 14.62], [1.04, 5.37, 15.33], [6.62, 1.05, 15.49], [1.2, 7.8, 15.53], [5.95, 8.69, 15.55], [6.42, 2.63, 15.9], [5.85, 6.22, 15.95], [3.38, 5.59, 16.2], [0.67, 3.2, 16.76], [5.21, 2.58, 17.01], [4.64, 6.17, 17.07], [5.11, 0.1, 17.42], [2.85, 0.99, 17.43], [4.44, 7.74, 17.47], [3.01, 3.42, 17.64], [4.88, 5.21, 18.34], [1.37, 5.21, 18.38], [6.52, 3.42, 19.08], [0.94, 7.74, 19.24], [6.35, 0.99, 19.28], [1.61, 0.1, 19.3], [1.13, 6.17, 19.65], [1.7, 2.58, 19.7], [4.18, 3.2, 19.95], [6.91, 5.52, 20.56], [2.35, 6.24, 20.76], [2.9, 2.65, 20.8], [2.45, 8.72, 21.14], [4.73, 7.82, 21.21], [3.09, 1.11, 21.29], [4.53, 5.49, 21.32], [2.63, 3.63, 22.07], [5.86, 3.58, 22.97], [0.95, 5.37, 22.97], [6.68, 1.05, 23.11], [1.13, 7.73, 22.95], [6.01, 8.73, 23.16], [6.55, 2.47, 23.93], [5.79, 6.31, 23.35], [3.3, 5.84, 23.69], [0.93, 3.03, 24.58], [5.52, 2.06, 25.16], [4.66, 6.18, 24.52], [6.14, 17.19, 24.78], [2.93, 0.79, 25.04], [4.71, 7.71, 25.15], [3.42, 3.1, 24.44], [4.97, 4.99, 25.58], [3.77, 12.53, 7.23], [4.97, 14.27, 8.28], [3.87, 9.87, 8.02], [5.08, 16.6, 8.03], [2.95, 17.43, 8.08], [3.67, 11.44, 8.39], [2.8, 15.09, 8.47], [7.32, 14.22, 8.82], [4.86, 11.93, 9.45], [2.33, 11.42, 9.39], [1.59, 14.9, 9.54], [2.2, 8.94, 9.71], [6.85, 9.73, 9.84], [1.39, 16.5, 9.95], [7.15, 12.19, 10.23], [1.95, 14.01, 10.84], [5.38, 14.05, 10.87], [3.57, 12.19, 11.59], [5.0, 16.56, 11.73], [3.38, 9.79, 11.76], [5.62, 8.87, 11.78], [5.17, 15.0, 12.15], [5.77, 11.36, 12.21], [1.23, 11.99, 12.47], [3.92, 14.38, 13.01], [6.4, 15.01, 13.26], [6.96, 11.42, 13.31], [6.49, 17.49, 13.66], [1.75, 16.59, 13.68], [7.16, 9.84, 13.72], [1.58, 14.17, 13.88], [6.73, 12.38, 14.59], [3.22, 12.38, 14.62], [5.09, 14.17, 15.33], [3.66, 9.84, 15.49], [5.25, 16.59, 15.53], [2.99, 17.49, 15.55], [3.46, 11.42, 15.9], [2.89, 15.01, 15.95], [7.42, 14.38, 16.2], [4.72, 12.0, 16.76], [2.25, 11.37, 17.01], [1.68, 14.96, 17.07], [2.15, 8.9, 17.42], [6.9, 9.79, 17.43], [1.48, 16.54, 17.47], [7.06, 12.22, 17.64], [1.92, 14.01, 18.34], [5.42, 14.01, 18.38], [3.55, 12.22, 19.08], [4.99, 16.54, 19.24], [3.39, 9.79, 19.28], [5.66, 8.9, 19.3], [5.18, 14.96, 19.65], [5.75, 11.37, 19.7], [1.22, 12.0, 19.95], [3.94, 14.32, 20.54], [6.38, 15.05, 20.76], [6.96, 11.46, 20.8], [6.48, 17.54, 21.14], [1.69, 16.65, 21.17], [7.16, 9.93, 21.33], [1.53, 14.26, 21.24], [6.8, 12.52, 21.99], [2.89, 12.33, 22.81], [4.99, 14.13, 22.89], [3.7, 9.76, 23.01], [5.12, 16.52, 22.88], [2.93, 17.51, 23.08], [3.73, 11.26, 23.71], [2.76, 15.14, 23.28], [7.29, 14.58, 23.66], [5.23, 11.76, 23.96], [2.91, 10.96, 25.11], [1.64, 14.98, 24.45], [2.37, 8.48, 24.78], [7.33, 9.71, 25.07], [1.48, 16.42, 25.18], [7.65, 11.96, 24.36], [2.08, 13.72, 25.34], [5.75, 3.66, 37.57], [0.85, 2.98, 36.34], [5.75, 3.66, 34.69], [0.85, 2.98, 33.24], [5.76, 3.65, 31.66], [0.89, 2.98, 30.13], [5.81, 3.69, 28.62], [1.05, 3.26, 26.79], [4.3, 6.37, 37.57], [6.41, 5.69, 36.34], [4.3, 6.37, 34.69], [6.41, 5.69, 33.24], [4.29, 6.36, 31.68], [6.4, 5.69, 30.2], [4.25, 6.38, 28.67], [6.35, 5.52, 27.06], [6.96, 14.48, 37.57], [2.06, 13.8, 36.34], [6.96, 14.48, 34.69], [2.06, 13.81, 33.24], [6.96, 14.49, 31.66], [2.06, 13.81, 30.22], [6.98, 14.49, 28.61], [2.05, 13.75, 27.25], [5.51, 17.19, 37.57], [7.62, 16.51, 36.34], [5.51, 17.19, 34.69], [7.62, 16.51, 33.24], [5.52, 17.2, 31.62], [7.66, 16.54, 30.17], [5.59, 17.22, 28.48], [7.9, 16.51, 27.18], [2.97, 2.31, 37.57], [5.08, 1.63, 36.34], [2.97, 2.31, 34.69], [5.08, 1.63, 33.24], [2.98, 2.3, 31.63], [5.12, 1.64, 30.16], [3.04, 2.35, 28.5], [5.32, 1.81, 27.17], [1.52, 5.01, 37.57], [3.63, 4.33, 36.34], [1.52, 5.01, 34.69], [3.63, 4.34, 33.24], [1.51, 5.01, 31.67], [3.64, 4.33, 30.21], [1.5, 5.0, 28.66], [3.67, 4.5, 27.19], [5.63, 10.42, 37.57], [0.73, 9.75, 36.34], [5.63, 10.42, 34.69], [0.73, 9.75, 33.24], [5.61, 10.42, 31.65], [0.68, 9.73, 30.16], [5.53, 10.38, 28.57], [7.44, 9.71, 27.04], [4.18, 13.13, 37.57], [6.29, 12.45, 36.34], [4.18, 13.13, 34.69], [6.29, 12.45, 33.24], [4.17, 13.13, 31.66], [6.27, 12.44, 30.22], [4.13, 13.11, 28.61], [6.2, 12.47, 27.35], [2.73, 15.84, 37.57], [4.84, 15.16, 36.34], [2.72, 15.84, 34.69], [4.84, 15.16, 33.24], [2.74, 15.85, 31.65], [4.86, 15.17, 30.18], [2.79, 15.84, 28.59], [4.93, 15.18, 27.2], [0.19, 0.95, 37.57], [2.3, 0.28, 36.34], [0.19, 0.95, 34.69], [2.3, 0.28, 33.24], [0.21, 0.96, 31.63], [2.35, 0.3, 30.11], [0.29, 0.99, 28.5], [2.51, 0.39, 26.92], [2.85, 9.07, 37.57], [4.96, 8.39, 36.34], [2.85, 9.07, 34.69], [4.96, 8.4, 33.24], [2.82, 9.07, 31.64], [4.91, 8.39, 30.19], [2.76, 9.05, 28.5], [4.82, 8.22, 27.13], [1.4, 11.78, 37.57], [3.51, 11.1, 36.34], [1.4, 11.78, 34.69], [3.51, 11.1, 33.24], [1.38, 11.77, 31.65], [3.47, 11.09, 30.17], [1.34, 11.74, 28.56], [3.4, 11.04, 27.07], [7.08, 7.72, 37.57], [2.18, 7.04, 36.34], [7.08, 7.72, 34.69], [2.18, 7.04, 33.24], [7.06, 7.72, 31.66], [2.14, 7.04, 30.22], [6.97, 7.69, 28.59], [1.94, 6.89, 27.32]], "relaxed_positions_A": [[6.73, 3.74, 7.23], [0.92, 5.48, 8.28], [6.83, 1.08, 8.02], [1.03, 7.81, 8.03], [5.91, 8.63, 8.08], [6.63, 2.65, 8.39], [5.76, 6.3, 8.47], [3.27, 5.42, 8.82], [0.81, 3.13, 9.45], [5.29, 2.62, 9.39], [4.55, 6.11, 9.54], [5.16, 0.14, 9.71], [2.8, 0.94, 9.84], [4.35, 7.7, 9.95], [3.1, 3.39, 10.23], [4.91, 5.21, 10.84], [1.33, 5.25, 10.87], [6.54, 3.4, 11.59], [0.95, 7.77, 11.73], [6.35, 1.0, 11.76], [1.57, 0.08, 11.78], [1.12, 6.2, 12.15], [1.72, 2.57, 12.21], [4.19, 3.19, 12.47], [6.88, 5.59, 13.01], [2.35, 6.22, 13.26], [2.91, 2.63, 13.31], [2.44, 8.69, 13.66], [4.71, 7.8, 13.68], [3.11, 1.05, 13.72], [4.55, 5.37, 13.88], [2.68, 3.58, 14.59], [6.18, 3.58, 14.62], [1.04, 5.37, 15.33], [6.62, 1.05, 15.49], [1.2, 7.8, 15.53], [5.95, 8.69, 15.55], [6.42, 2.63, 15.9], [5.85, 6.22, 15.95], [3.38, 5.59, 16.2], [0.67, 3.2, 16.76], [5.21, 2.58, 17.01], [4.64, 6.17, 17.07], [5.11, 0.1, 17.42], [2.85, 0.99, 17.43], [4.44, 7.74, 17.47], [3.01, 3.42, 17.64], [4.88, 5.21, 18.34], [1.37, 5.21, 18.38], [6.52, 3.42, 19.08], [0.94, 7.74, 19.24], [6.35, 0.99, 19.28], [1.61, 0.1, 19.3], [1.13, 6.17, 19.65], [1.7, 2.58, 19.7], [4.18, 3.2, 19.95], [6.91, 5.49, 20.54], [2.36, 6.23, 20.74], [2.91, 2.64, 20.81], [2.43, 8.69, 21.19], [4.74, 7.84, 21.17], [3.09, 1.08, 21.24], [4.54, 5.48, 21.38], [2.64, 3.61, 22.08], [5.88, 3.63, 22.94], [0.97, 5.38, 22.97], [6.71, 1.09, 23.12], [1.12, 7.75, 22.95], [6.0, 8.81, 23.22], [6.53, 2.52, 23.93], [5.82, 6.34, 23.33], [3.34, 5.87, 23.68], [0.9, 3.11, 24.6], [5.51, 2.12, 25.18], [4.7, 6.21, 24.52], [6.13, 17.25, 24.8], [2.87, 0.79, 25.14], [4.75, 7.73, 25.15], [3.39, 3.1, 24.5], [4.98, 5.03, 25.58], [3.77, 12.53, 7.23], [4.97, 14.27, 8.28], [3.87, 9.87, 8.02], [5.08, 16.6, 8.03], [2.95, 17.43, 8.08], [3.67, 11.44, 8.39], [2.8, 15.09, 8.47], [7.32, 14.22, 8.82], [4.86, 11.93, 9.45], [2.33, 11.42, 9.39], [1.59, 14.9, 9.54], [2.2, 8.94, 9.71], [6.85, 9.73, 9.84], [1.39, 16.5, 9.95], [7.15, 12.19, 10.23], [1.95, 14.01, 10.84], [5.38, 14.05, 10.87], [3.57, 12.19, 11.59], [5.0, 16.56, 11.73], [3.38, 9.79, 11.76], [5.62, 8.87, 11.78], [5.17, 15.0, 12.15], [5.77, 11.36, 12.21], [1.23, 11.99, 12.47], [3.92, 14.38, 13.01], [6.4, 15.01, 13.26], [6.96, 11.42, 13.31], [6.49, 17.49, 13.66], [1.75, 16.59, 13.68], [7.16, 9.84, 13.72], [1.58, 14.17, 13.88], [6.73, 12.38, 14.59], [3.22, 12.38, 14.62], [5.09, 14.17, 15.33], [3.66, 9.84, 15.49], [5.25, 16.59, 15.53], [2.99, 17.49, 15.55], [3.46, 11.42, 15.9], [2.89, 15.01, 15.95], [7.42, 14.38, 16.2], [4.72, 12.0, 16.76], [2.25, 11.37, 17.01], [1.68, 14.96, 17.07], [2.15, 8.9, 17.42], [6.9, 9.79, 17.43], [1.48, 16.54, 17.47], [7.06, 12.22, 17.64], [1.92, 14.01, 18.34], [5.42, 14.01, 18.38], [3.55, 12.22, 19.08], [4.99, 16.54, 19.24], [3.39, 9.79, 19.28], [5.66, 8.9, 19.3], [5.18, 14.96, 19.65], [5.75, 11.37, 19.7], [1.22, 12.0, 19.95], [3.95, 14.28, 20.52], [6.4, 15.06, 20.73], [6.97, 11.46, 20.81], [6.48, 17.54, 21.21], [1.71, 16.67, 21.16], [7.16, 9.92, 21.33], [1.54, 14.26, 21.3], [6.82, 12.54, 21.98], [2.92, 12.31, 22.83], [5.01, 14.08, 22.89], [3.54, 9.66, 23.07], [5.13, 16.49, 22.89], [2.95, 17.52, 23.13], [3.7, 11.18, 23.7], [2.79, 15.15, 23.3], [7.33, 14.59, 23.56], [5.28, 11.49, 23.79], [2.98, 10.99, 25.17], [1.63, 14.98, 24.44], [2.33, 8.36, 24.91], [7.37, 9.75, 25.09], [1.42, 16.42, 25.17], [7.63, 11.96, 24.42], [2.01, 13.74, 25.37], [5.77, 3.73, 37.61], [0.87, 3.05, 36.38], [5.77, 3.73, 34.73], [0.87, 3.06, 33.28], [5.77, 3.73, 31.71], [0.91, 3.05, 30.18], [5.82, 3.74, 28.67], [1.06, 3.33, 26.92], [4.32, 6.44, 37.61], [6.43, 5.76, 36.38], [4.32, 6.44, 34.73], [6.43, 5.76, 33.28], [4.3, 6.44, 31.73], [6.42, 5.76, 30.25], [4.27, 6.44, 28.73], [6.32, 5.62, 27.15], [6.98, 14.56, 37.61], [2.08, 13.88, 36.38], [6.98, 14.56, 34.73], [2.08, 13.88, 33.28], [6.98, 14.57, 31.7], [2.09, 13.88, 30.27], [7.01, 14.57, 28.66], [2.1, 13.82, 27.29], [5.53, 17.26, 37.61], [7.64, 16.58, 36.38], [5.53, 17.26, 34.73], [7.64, 16.59, 33.28], [5.54, 17.27, 31.68], [7.67, 16.62, 30.22], [5.61, 17.3, 28.54], [7.91, 16.54, 27.22], [2.99, 2.38, 37.61], [5.1, 1.7, 36.38], [2.99, 2.38, 34.73], [5.1, 1.7, 33.28], [3.0, 2.37, 31.68], [5.13, 1.71, 30.21], [3.06, 2.43, 28.53], [5.34, 1.87, 27.22], [1.54, 5.09, 37.61], [3.65, 4.41, 36.38], [1.54, 5.09, 34.73], [3.65, 4.41, 33.28], [1.53, 5.08, 31.71], [3.66, 4.4, 30.25], [1.52, 5.09, 28.68], [3.68, 4.6, 27.22], [5.65, 10.5, 37.61], [0.75, 9.82, 36.38], [5.65, 10.5, 34.73], [0.75, 9.82, 33.28], [5.62, 10.5, 31.69], [0.71, 9.8, 30.19], [5.55, 10.45, 28.6], [7.46, 9.72, 27.07], [4.2, 13.2, 37.61], [6.31, 12.52, 36.38], [4.2, 13.2, 34.73], [6.31, 12.53, 33.28], [4.19, 13.2, 31.7], [6.3, 12.51, 30.27], [4.17, 13.18, 28.66], [6.23, 12.55, 27.38], [2.75, 15.91, 37.61], [4.86, 15.23, 36.38], [2.75, 15.91, 34.73], [4.86, 15.23, 33.28], [2.76, 15.92, 31.69], [4.88, 15.25, 30.25], [2.82, 15.91, 28.63], [4.93, 15.22, 27.29], [0.21, 1.03, 37.61], [2.32, 0.35, 36.38], [0.21, 1.03, 34.73], [2.32, 0.35, 33.28], [0.23, 1.03, 31.68], [2.37, 0.38, 30.16], [0.3, 1.05, 28.56], [2.48, 0.48, 27.01], [2.87, 9.14, 37.61], [4.98, 8.47, 36.38], [2.87, 9.14, 34.73], [4.98, 8.47, 33.28], [2.84, 9.15, 31.69], [4.93, 8.46, 30.24], [2.79, 9.13, 28.56], [4.81, 8.25, 27.16], [1.42, 11.85, 37.61], [3.53, 11.17, 36.38], [1.42, 11.85, 34.73], [3.53, 11.17, 33.28], [1.4, 11.84, 31.69], [3.5, 11.15, 30.21], [1.36, 11.81, 28.6], [3.43, 11.11, 27.12], [7.1, 7.79, 37.61], [2.2, 7.11, 36.38], [7.1, 7.79, 34.73], [2.2, 7.12, 33.28], [7.07, 7.8, 31.7], [2.17, 7.11, 30.25], [6.97, 7.77, 28.65], [1.87, 7.06, 27.26]], "largest_force_eV_per_A": 0.074}, "run_times": ["structure search with the learned potential PET-MAD and D3 (264 atoms): 653 s on 16 vCPUs (AMD EPYC).", "r²SCAN+rVV10 potentials and edges of a bulk crystal in our DFT code (32 atoms): 19 s on 16 vCPUs (Intel Xeon).", "HSE06 band edges of a bulk crystal in our DFT code (32 atoms): 12 s on 60 vCPUs (AMD EPYC).", "r²SCAN+rVV10 relaxation of a slab in our DFT code, 5 runs (104 to 264 atoms): 59 to 2,264 s each on 16 vCPUs (Intel Xeon).", "r²SCAN+rVV10 single point of a slab in our DFT code, 2 runs (264 atoms): 612 to 748 s each on 60 vCPUs (Intel Xeon).", "r²SCAN+rVV10 single point of a slab in our DFT code, 3 runs (104 to 160 atoms): 56 to 358 s each on 16 vCPUs (Intel Xeon)."]}